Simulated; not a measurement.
{"material": "amorphous As₁₅Ge₁₀Sb₁₀Te₆₅", "family": "chalcogenide glasses", "design": {"Ge": 10, "As": 15, "Sb": 10, "Si": 0, "Ga": 0, "chalcogens": {"Te": 100}}, "nominal_atomic_percent": {"As": 15, "Ge": 10, "Sb": 10, "Te": 65.0}, "method": "One small cell of this glass, which a learned potential quenched from the melt. r²SCAN-D3 in the DFT code relaxed the atoms without spin, in a cell whose volume the potential had set, and HSE06 was run on the result. A gap lies between a cell's highest filled and lowest empty levels at Γ. The gap without tail states leaves about four orbitals per hundred atoms out of each band. The formation energy is from the elements' crystals, with no correction. The quench is many orders of magnitude faster than any real melt's, and the glass has no hydrogen or pores, so a deposited film may be denser or lighter. This composition may crystallise or unmix when it is really melted. In tests r²SCAN-D3 lowered the potential's resting cells by 20 to 75 meV/atom, so the potential's structures are approximate.", "check_against_measurements": "None of these values has been checked against measurements.", "atoms_in_the_cell": {"As": 12, "Ge": 8, "Sb": 8, "Te": 52}, "shows_crystalline_order": false, "formation_energy_ev_per_atom": 0.062, "r2scan_gap_ev": 0.464, "r2scan_gap_without_tail_states_ev": 0.943, "hse06_gap_ev": 0.745, "hse06_gap_without_tail_states_ev": 1.285, "relaxation": {"converged": true, "steps": 11, "energy_change_ev": -3.054, "largest_force_left_ev_per_angstrom": 0.055}, "structure_from_the_learned_potential": {"cubic_cell_side_angstrom": 13.961, "positions_angstrom": {"As": [[5.419, 8.732, 9.643], [12.453, 2.115, 6.986], [0.745, 1.763, 4.593], [4.225, 8.189, 1.336], [6.017, 6.71, 11.044], [3.229, 6.063, 4.441], [12.799, 7.943, 2.506], [5.377, 11.866, 8.21], [11.028, 12.356, 7.667], [13.939, 0.35, 7.982], [12.216, 13.474, 9.578], [7.792, 8.921, 1.133]], "Ge": [[3.681, 4.757, 9.423], [13.885, 6.744, 0.622], [8.013, 9.783, 12.771], [2.994, 8.307, 3.458], [9.582, 10.16, 2.33], [2.844, 6.55, 7.906], [3.693, 0.036, 5.792], [8.984, 13.616, 0.457]], "Sb": [[12.584, 6.884, 10.9], [2.659, 0.121, 11.651], [6.201, 13.939, 2.818], [13.402, 12.441, 13.136], [1.473, 0.49, 2.325], [9.713, 6.583, 0.209], [11.24, 1.423, 3.088], [1.796, 10.118, 6.957]], "Te": [[3.699, 5.723, 11.836], [13.371, 12.479, 6.193], [1.056, 3.225, 13.742], [8.928, 12.712, 2.96], [12.932, 13.147, 2.467], [6.218, 13.661, 6.438], [11.624, 9.611, 0.766], [12.716, 8.558, 8.495], [7.097, 2.649, 3.08], [0.775, 9.615, 3.058], [8.089, 10.43, 5.881], [6.306, 5.007, 8.988], [9.212, 3.784, 6.499], [10.325, 9.381, 4.693], [10.211, 0.71, 6.627], [7.62, 6.824, 3.845], [9.267, 4.103, 11.235], [11.799, 6.584, 6.786], [6.561, 3.337, 5.729], [0.492, 8.248, 12.536], [13.798, 1.061, 11.921], [9.075, 6.508, 7.498], [5.702, 10.309, 1.862], [4.983, 7.039, 6.389], [9.724, 11.822, 12.654], [11.929, 3.26, 9.3], [5.637, 13.057, 10.655], [5.493, 10.101, 11.916], [2.195, 12.032, 13.596], [1.092, 6.197, 5.997], [3.156, 2.236, 9.091], [5.612, 5.978, 2.084], [6.115, 1.814, 9.808], [9.918, 5.548, 2.97], [8.726, 12.225, 9.438], [10.555, 1.741, 0.349], [8.858, 1.415, 10.626], [0.234, 4.784, 9.841], [13.141, 3.538, 3.441], [6.464, 0.225, 0.002], [3.607, 1.998, 13.542], [2.962, 12.483, 3.751], [12.152, 4.978, 13.656], [4.219, 9.787, 5.36], [13.391, 11.313, 10.456], [2.658, 8.757, 9.412], [3.188, 2.564, 5.13], [2.011, 5.418, 1.458], [2.802, 12.604, 8.03], [8.658, 9.513, 8.505], [9.224, 7.966, 11.357], [7.73, 4.619, 13.511]]}}, "structure_relaxed_by_dft": {"cubic_cell_side_angstrom": 13.961, "positions_angstrom": {"As": [[5.367, 8.969, 10.037], [12.784, 2.147, 6.796], [0.54, 1.707, 4.309], [4.075, 8.198, 1.594], [5.991, 6.99, 11.497], [3.037, 5.945, 4.744], [12.658, 8.007, 2.516], [5.66, 11.929, 7.919], [11.371, 12.21, 7.3], [0.275, 0.422, 7.83], [12.458, 13.339, 9.213], [7.803, 8.935, 1.159]], "Ge": [[3.767, 4.799, 10.016], [13.627, 6.778, 0.582], [7.875, 9.908, 12.847], [2.893, 8.244, 3.809], [9.611, 10.196, 2.25], [2.961, 6.406, 8.277], [3.626, 0.153, 5.804], [8.891, 13.625, 0.36]], "Sb": [[12.304, 6.845, 10.77], [2.973, 0.357, 11.936], [6.207, 13.509, 3.049], [13.528, 12.433, 12.968], [1.535, 0.725, 1.972], [9.551, 6.332, 0.301], [11.211, 1.477, 2.83], [1.625, 10.4, 7.042]], "Te": [[3.598, 5.998, 12.287], [0.189, 12.735, 5.776], [1.15, 3.324, 13.92], [9.312, 12.754, 2.838], [13.012, 13.256, 2.193], [6.23, 0.163, 6.456], [11.641, 9.636, 0.711], [12.47, 8.65, 8.509], [6.789, 2.289, 2.722], [0.672, 9.567, 3.358], [7.659, 10.127, 5.533], [6.266, 5.282, 9.435], [8.82, 3.604, 6.822], [10.174, 9.324, 4.594], [10.697, 0.62, 6.275], [7.427, 6.737, 3.838], [9.393, 4.172, 10.909], [11.752, 6.641, 6.689], [6.471, 3.256, 5.307], [0.172, 8.233, 12.407], [0.203, 1.055, 11.89], [8.988, 6.367, 7.194], [5.766, 10.096, 2.27], [4.96, 6.303, 6.594], [9.582, 11.896, 12.526], [12.042, 3.058, 9.244], [5.984, 12.924, 10.435], [5.246, 10.077, 12.469], [2.193, 11.962, 13.756], [1.086, 6.031, 6.502], [3.205, 2.344, 9.534], [5.479, 5.977, 1.958], [6.379, 1.649, 10.113], [9.557, 5.235, 2.941], [9.2, 12.155, 8.834], [10.429, 1.723, 0.061], [9.228, 1.406, 10.72], [0.145, 4.832, 9.855], [13.015, 3.646, 3.217], [6.266, 13.841, 0.123], [3.814, 2.289, 13.855], [3.202, 12.873, 3.47], [11.97, 4.942, 13.608], [3.987, 9.926, 5.502], [13.882, 11.331, 10.099], [2.748, 8.695, 9.635], [2.779, 2.601, 5.448], [1.728, 5.591, 1.637], [3.123, 12.634, 8.109], [8.421, 9.585, 8.158], [8.973, 8.211, 11.225], [7.733, 4.5, 13.131]]}}, "run_times": ["a learned potential's quench at 0.5 K/ps in LAMMPS, 4 melts to a run, 4 runs (400 atoms): 4,345 to 8,242 s each on 4 vCPUs (AMD EPYC).", "a learned potential's quench of 6 small cells in LAMMPS (80 atoms): 189 s on 4 vCPUs (AMD EPYC).", "r²SCAN-D3 relaxation, 6 runs (80 atoms): 123 to 259 s each on 16 vCPUs (AMD EPYC).", "r²SCAN-D3 single point, 6 runs (80 atoms): 9 to 28 s each on 16 vCPUs (AMD EPYC, Intel Xeon).", "HSE06 single point, 6 runs (80 atoms): 30 to 75 s each on 16 vCPUs (AMD EPYC, Intel Xeon)."]}